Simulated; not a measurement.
{"property": "local vibrational modes of a defect", "host": "zinc-blende ZnSe", "formula": "ZnSe", "defect": "an interstitial H", "symbol": "H_i", "charge": "+1", "space_group_of_the_host": "F-43m", "series": ["Local modes of an interstitial atom in zinc-blende ZnSe", "Local modes of H_i in zinc-blende ZnSe, by charge", "Local modes of H_i(+1) across hosts"], "method": "Every value is calculated by DFT, and not measured, in the plane-wave PAW program VASP 6.6.1, and is in the meta-GGA r²SCAN unless it's under another method's name. The cell has 64 sites, on the lattice of r²SCAN in our DFT code, with a shifted 2×2×2 k-mesh, a cutoff of 500 eV and the PAW files H_GW, Se_GW and Zn_GW. Its charge has a uniform background, and its forces no correction for that. Each run began with a rough one in PBEsol, from neutral atoms, whose mismatch in charge can set off a BRMIX warning there. The form and spin that it starts from were the lowest at this charge in HSE06, in a search of many sites, shapes and spins in our DFT code, on an earlier build, in which this charge is stable for some Fermi levels. That leaves out states whose carrier spreads into the host's bands. Such a search misses a lower form in about 4% of cases. r²SCAN relaxed that start, and moved the light atom (H#1) by ±0.02 Å along three axes. The other force constants began as the perfect supercell's in r²SCAN, with guessed springs for new bonds. Those that a local mode needs were then calculated, by further moves along it, until at least 95% of it lay along calculated moves. That analysis is by our own code. To compare methods, r²SCAN, the screened hybrid HSE06 and the GGAs PBEsol and RPBE were each set to relax the defect in a cell of 64 sites with one k-point, and to move it there along the highest of those modes, up to three (only the highest of a degenerate set), allowing for a small change in their shape. All keep that one lattice. Each method's own would change its values. A stretch's anharmonic levels solve Schrödinger's equation on r²SCAN's curve along that mode alone. That leaves out its coupling to bends, rotation and the neighbours' own motion, which matters most for H between two atoms or in a strong hydrogen bond. There is no dispersion term, spin–orbit coupling, temperature or zero-point expansion of the lattice.", "lab_check": "For modes of H, r²SCAN passed a check against 43 measured lines, mostly stretches, in Si, Ge, III–V and II–VI compounds and oxides. Taking the anharmonic fundamental where one is given, it was 3.3% off on average and 12% at worst, and its changes between defects in one host were 15% off, with the right sign in all 61 that were over 3%. Ten of those stretches have only a harmonic value, which was 5% too high on average. With the same anharmonic shifts, HSE06 was about 4% off (mostly too high), PBEsol 6% (mostly too low) and RPBE 3%. Over both H and heavier atoms, 45 isotope shifts were 4.6% off. Most of the measured lines were read in abstracts, reviews and tables, and no mode in a gap of the host's bands was among them.", "known_error": "No larger cell was tried in this host. In silicon, a cell of this size with this k-mesh mostly gave wavenumbers up to 3% lower than one of 216 sites, and another structure for H beside Pt or Ag. Harder PAW files at 950 eV changed 115 defects' modes by 0.5% on average and 7% at most. Moving every atom changed three defects' by at most 0.2%. A mode near a band's edge can count as local in one cell and not in another, and one can be missed if it's weakly localised, above all in a gap, or if it lies mostly on a displaced neighbour. Under 1,000 cm⁻¹ HSE06's values, which come from its forces, are now and then rough. ", "definitions": "A local mode here lies outside the perfect crystal's phonon bands (over 1% above their top, or in a gap and 2.5% clear of them), and has at least 30% of its kinetic energy on the light atoms and their neighbours. The defect's other atoms may have modes of their own, which are given apart, and only where they were calculated and lie over 2% above the bands. The point group is that of the atoms within about 3 Å of the defect, to 0.05 Å. Modes that it makes degenerate are given as one, at their mean, since the cell's shape and its k-points can split them, and can lower the point group too. Wavenumbers are harmonic unless they're called anharmonic, and are for each element's commonest isotope. Whether a mode shows in infrared absorption or Raman scattering isn't calculated. A light atom's force constants and own wavenumbers are with every other atom held, along its three principal axes, and aren't lines of a spectrum. Its quartiles are those of the wavenumbers among which its kinetic energy along that axis is shared once all atoms move. Inside the host's bands these are rough, since they rest mostly on the perfect crystal's force constants, and are no sharp lines. A small v is a vacancy.", "structure_in_r²SCAN": {"shape": "One H lies between the sites, with 1 Se at 1.47 Å. Of the host's other atoms, these have drawn apart: Zn–Se from 2.45 to 3.55 Å.", "point_group": "C3v", "atoms_Å": {"H#1": "0.000 0.000 0.000", "Se#2": "0.852 0.858 0.844", "Zn#3": "-1.198 -1.191 -1.207"}, "largest_force_left_eV/Å": 0.004}, "electrons_in_r²SCAN": {"net_spin_μB": 0, "least_gap_within_one_spin_at_the_k_point_eV": 2.85, "energies_of_other_net_spins_above_it_unrelaxed_with_64_sites_and_one_k_point_eV": {"2 μB": 2.8}}, "top_of_the_host's_phonon_bands_in_r²SCAN": "248 cm⁻¹, from the force constants of a perfect cell of 216 sites. Those lack the long-range field of the longest longitudinal optical waves, which may lie higher, or in a gap. Without that field a gap among the optical bands can also close, and a mode in it then isn't listed.", "local_modes": [{"r²SCAN_wavenumber_cm⁻¹": 2317, "degeneracy": 1, "lies": "833% above the host's phonon bands", "motion": "It mainly stretches Se#2–H#1.", "shares_of_its_kinetic_energy": {"H#1": 0.99}, "moves_for_a_longest_of_1": {"H#1": "-0.58 -0.58 -0.57"}, "changes_of_bonds_with_those_moves": {"H#1–Se#2": 1.01}, "direction_of_H#1's_move": "0° from a ⟨111⟩ direction", "isotopes_in_r²SCAN": [{"change": "D in place of H at H#1", "wavenumber_cm⁻¹": 1649, "shift_cm⁻¹": -668.6, "ratio_of_H's_to_D's": 1.406}], "anharmonic_in_r²SCAN": {"fundamental_cm⁻¹": 2215, "change_from_the_harmonic_%": -4.4, "first_overtone_cm⁻¹": 4340, "fundamental_with_D_cm⁻¹": 1595, "ratio_of_H's_to_D's": 1.388, "change_in_Se#2–H#1_in_Å_and_energy_in_eV": ["-0.308 1.644", "-0.154 0.309", "0.000 0.000", "0.154 0.177", "0.308 0.559", "0.462 1.033"]}, "by_method_with_64_sites_and_one_k_point_cm⁻¹": {"r²SCAN": 2329, "HSE06": 2414, "PBEsol": 2184, "RPBE": 2254}, "methods'_range_as_%_of_their_mean": 10.0}, {"r²SCAN_wavenumber_cm⁻¹": 358, "degeneracy": 2, "split_in_this_cell_into_cm⁻¹": [359, 357], "lies": "44% above the host's phonon bands", "motion": "H#1 moves across its bond to Se#2: a bend, or wag.", "shares_of_its_kinetic_energy": {"H#1": 0.89, "Se#2": 0.04}, "isotopes_in_r²SCAN": [{"change": "D in place of H at H#1", "no_value": "It then mixes with other modes, or no longer counts as local."}], "by_method_with_64_sites_and_one_k_point_cm⁻¹": {"r²SCAN": 366, "HSE06": 350, "PBEsol": 374, "RPBE": 362}, "methods'_range_as_%_of_their_mean": 6.5}], "light_atoms_in_r²SCAN": [{"atom": "H#1", "neighbours_Å": {"Se#2": 1.474}, "principal_axes": [{"axis": "-0.58 -0.58 -0.57", "force_constant_eV/Å²": 19.7, "own_wavenumber_cm⁻¹": 2304, "quartiles_cm⁻¹": [2320, 2320, 2320]}, {"axis": "0.54 -0.80 0.27", "force_constant_eV/Å²": 0.44, "own_wavenumber_cm⁻¹": 344, "quartiles_cm⁻¹": [360, 360, 360]}, {"axis": "-0.61 -0.16 0.78", "force_constant_eV/Å²": 0.43, "own_wavenumber_cm⁻¹": 341, "quartiles_cm⁻¹": [360, 360, 360]}], "harmonic_zero_point_energy_saved_by_D_meV": 54}], "bonds_by_method_with_64_sites_and_one_k_point_Å": {"H#1–Se#2": {"r²SCAN": 1.473, "HSE06": 1.465, "PBEsol": 1.497, "RPBE": 1.486}}, "host_crystal": {"primitive_cell_Å": ["2.8333 -2.8333 0.0000", "-2.8333 0.0000 -2.8333", "2.8333 2.8333 0.0000"], "supercell_matrices": {"64 sites": [[-2, 0, 2], [-2, 0, -2], [-2, -4, -2]]}}, "run_times": ["r²SCAN relaxation, force constants and local modes, in VASP, in the small cell, on a 2×2×2 k-mesh (65 atoms): 3,400 s on 32 vCPUs (AMD EPYC).", "r²SCAN relaxation and displacements, in VASP, in the small cell (65 atoms): 972 s on 16 vCPUs (AMD EPYC).", "HSE06 relaxation and displacements, in VASP, in the small cell (65 atoms): 1,681 s on 32 vCPUs (AMD EPYC).", "PBEsol relaxation and displacements, in VASP, in the small cell (65 atoms): 478 s on 16 vCPUs (AMD EPYC).", "RPBE relaxation and displacements, in VASP, in the small cell (65 atoms): 490 s on 16 vCPUs (AMD EPYC).", "r²SCAN single point at another spin, in VASP, in the small cell (65 atoms): 155 s on 32 vCPUs (AMD EPYC)."]}